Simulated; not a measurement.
{"reaction": "TiCl4 + CH3 → TiCl3 + CH3Cl", "what": "Abstraction in the gas: CH3 takes Cl from Ti.", "about": "One reaction of two uncharged molecules in the gas. The first is a precursor for atomic layer or chemical vapour deposition, a fragment of one or the product of its earlier exchanges, and the other a co-reactant, etchant, by-product or radical that it may meet. Such reactions run where doses overlap, and are only analogues of those on a surface. The reaction was listed by rule, so the same pair may react faster in another way, and its molecules may never have been made. Each is taken as a monomer, though some, such as BH3 and many of Al's, dimerise. Formulas show which atoms are joined, and no multiple bonds.", "method": {"program": "PySCF 2.15.1, in Gaussian basis sets with density fitting. Elements beyond Kr have scalar-relativistic core potentials, and lighter ones no relativity.", "search": "The learned potential OrbMol-v2 searched each molecule's shapes, conformers and spins. It sought the path from random guesses with the bonds half made, and by drawing the free molecules together, and followed each saddle down on both sides. Isomers of one complex are taken to interconvert freely.", "structures": "The lowest few forms of each molecule and the lowest path's saddles were relaxed in ωB97X-D3(BJ), in def2-TZVP with def2-SVP on C and H. So were that path's intermediates, and the reactants' complex and the deepest one where the potential binds them by over 34 kJ/mol, in one whole spin. That functional also gave the harmonic vibrations (by finite differences), the dipoles, the Mayer bond orders and the Hirshfeld charges, whose free atoms are spherical, spin-restricted Hartree–Fock ones.", "energies": "Single points on those structures in def2-TZVPD, with no counterpoise correction. ωB97M-V is the main method, and each molecule has the spin that is lowest in it. Open shells are unrestricted, and so is a singlet saddle, pair's complex or molecule with a partly filled d shell, where ωB97X-D3(BJ) finds that lower. Those states were tested for stability only in that functional, from which the others start. The d⁰ molecules of Cr, Ru and Os were tested too, unless a doubt says otherwise, but are taken as open shells only where all four functionals prefer that by 8 kJ/mol or more, since exact exchange favours it. Other singlet molecules are restricted and untested. r²SCAN has no exact exchange, and usually puts barriers too low. Spin–orbit coupling is left out, but for the levels of free O, OH and halogen atoms, which are from separate first-order PBE0 runs in our DFT code.", "CCSD(T)": "On restricted Hartree–Fock orbitals with a frozen core, in def2-TZVPP, plus MP2's change on going to def2-QZVPP. It isn't extrapolated to a complete basis. Transition metals' outer s and p shells, and the d shells of Ga to Br and In to I, are correlated in these valence bases with no counterpoise correction, which overbinds their saddles and complexes (by up to 26 kJ/mol, or 39%, in a few tests in MP2).", "thermal_terms": "Ideal gases at 1 bar, of rigid rotors with unscaled harmonic vibrations, each in one conformer. The entropy of modes under about 100 cm⁻¹ is damped by Grimme's formula. All the methods share these terms.", "rates": "Transition-state theory from the free reactants over each saddle, with Eckart's tunnelling. That is in series with their meeting, as hard spheres 5 Å across, and with the products' parting, by detailed balance with such a meeting (or for a single product, with its falling apart at kT/h). They're forward rates, in the limit of high pressure, with any complex in a steady state. An error of 10 kJ/mol changes one eightfold at 300 °C. The shared entropies' error can be tenfold too, and isn't in the spread."}, "known_errors": ["Against measurements on small molecules, ωB97M-V missed three of our five marks. Its reaction enthalpies are off by 7 kJ/mol on average (8%) in 27 cases with no transition metal, which passed, and by 20 (24%) in 14 with one, which missed. Its 16 rates of abstraction are off threefold on average, which passed. Its 12 other rates are off twentyfold, and their changes between like cases by 106%, which missed. The worst are its only two of transition metals: Ti(NMe2)4 with NH3 is ten million times too slow, for no known reason, and Fe(CO)4 with H2, which changes spin, 20,000 times too fast. Its 20 activation energies are off by 7 kJ/mol (42%), which missed. In that order CCSD(T), which lacks that Ti case, is off by 6%, 16%, elevenfold, eightfold and 21%. Four more cases have no calculated rate. Nearly all the rates are of silanes and germanes, and none is of Mo, W, Ru, Rh or Ir, nor of an exchange between centres, a silylation, an addition to an oxo or a transfer of O.", "In 47 random cases with a rate, most of them small, a separate search from other random starts gave one over ten times higher in 1 (2%), by 300,000 times, and over ten times lower in 2.", "DFT refines only the potential's lowest saddle for a stage, unless that fails. "], "molecules": {"TiCl4": {"spin": "singlet", "reacting_bonds": ["Ti–Cl 2.16 Å, order 1.20"], "dipole_D": 0.0, "symmetry_number": 12}, "CH3": {"spin": "doublet", "dipole_D": 0.0, "symmetry_number": 6}, "TiCl3": {"spin": "doublet", "dipole_D": 0.0, "symmetry_number": 6}, "CH3Cl": {"spin": "singlet", "reacting_bonds": ["C–Cl 1.77 Å, order 0.97"], "charges_e": ["C -0.08"], "dipole_D": 1.95, "symmetry_number": 3}}, "reaction_enthalpy_at_298_K_kJ_mol": {"ωB97M-V": -9.1, "PW6B95-D3(BJ)": 6.3, "PBE0-D3(BJ)": 14.0, "r²SCAN-D4": 64.8, "CCSD(T)": 25.4, "range": "73.9 kJ/mol, 309% of their mean size", "signs": "differ"}, "of_which_zero_point_kJ_mol": 16.4, "reaction_entropy_at_298_K_J_mol_K": 21.8, "ωB97M-V_reaction_free_energy_at_1_bar_kJ_mol": {"100 °C": -17.0, "200 °C": -18.4, "300 °C": -19.4, "400 °C": -20.3}, "paths": [{"whole_spin": "doublet", "tries": 192, "path": "The lowest found. A lower one may exist.", "stages": [{"saddle_between": "the reactants' complex and the products' complex, by descents in DFT", "imaginary_mode_cm-1": "686i", "enthalpy_over_the_free_reactants_at_298_K_kJ_mol": {"ωB97M-V": 43.9, "PW6B95-D3(BJ)": 28.2, "PBE0-D3(BJ)": 28.0, "r²SCAN-D4": 26.9, "CCSD(T)": 45.7, "range": "18.8 kJ/mol, 54% of their mean size", "signs": "agree"}, "of_which_zero_point_kJ_mol": 9.3, "entropy_at_298_K_J_mol_K": -98.1, "parting": ["Ti–Cl 2.18 Å, order 1.05"], "forming": ["C–Cl 2.36 Å, order 0.30"], "other_bonds_between_the_two": ["Ti–C 3.90 Å, order 0.18"], "charge_on_the_first_reactants_atoms_e": -0.11, "spin_on_them": 0.38, "structure_Å": "Ti 0.00 0.00 0.00; Cl -0.14 -0.64 2.08; Cl 1.93 0.95 -0.34; Cl -1.63 1.46 -0.15; Cl -0.35 -1.70 -1.31; C -1.85 0.29 3.41; H -2.46 -0.61 3.55; H -1.24 0.62 4.25; H -2.21 1.04 2.71"}], "lowest_complexes_found": [{"what": "the products' complex", "enthalpy_over_the_free_reactants_at_298_K_kJ_mol": {"ωB97M-V": -63.1, "PW6B95-D3(BJ)": -44.5, "PBE0-D3(BJ)": -38.6, "r²SCAN-D4": 17.5, "range": "80.6 kJ/mol, 197% of their mean size", "signs": "differ"}, "entropy_at_298_K_J_mol_K": -107.7, "parting": ["Ti–Cl 2.45 Å, order 0.46"], "forming": ["C–Cl 1.79 Å, order 0.89"], "charge_on_the_first_reactants_atoms_e": -0.19, "spin_on_them": 0.99}, {"what": "the reactants' complex", "enthalpy_over_the_free_reactants_at_298_K_kJ_mol": {"ωB97M-V": -3.0, "PW6B95-D3(BJ)": -7.6, "PBE0-D3(BJ)": -5.5, "r²SCAN-D4": -3.5, "range": "4.6 kJ/mol, of values near zero", "signs": "agree"}, "entropy_at_298_K_J_mol_K": -118.9, "parting": ["Ti–Cl 2.17 Å, order 1.17"], "forming": ["C–Cl 3.20 Å, order 0.00"], "other_bonds_between_the_two": ["Ti–C 2.90 Å, order 0.22"], "charge_on_the_first_reactants_atoms_e": -0.09, "spin_on_them": 0.17}]}], "rates": {"°C": [100, 200, 300, 400], "log10_rate_constant_cm3_per_molecule_and_s": {"ωB97M-V": [-17.7, -16.4, -15.5, -14.9], "PW6B95-D3(BJ)": [-15.5, -14.6, -14.0, -13.6], "PBE0-D3(BJ)": [-15.4, -14.6, -14.0, -13.6], "r²SCAN-D4": [-17.4, -15.6, -14.5, -13.8], "CCSD(T)": [-17.9, -16.6, -15.6, -15.0], "range": [2.5, 2.0, 1.6, 1.4]}, "ωB97M-V_log10_chance_per_collision": [-8.4, -7.2, -6.4, -5.8], "ωB97M-V_limited_at_300_°C_by": "a saddle", "ωB97M-V_tunnelling_factor_at_the_highest_saddle": [1.4, 1.2, 1.1, 1.1]}, "run_times": ["search over shapes, conformers and spins, with the learned potential OrbMol-v2, 4 runs (4 to 5 atoms): 11 to 18 s each on 4 vCPUs (AMD EPYC, Intel Xeon).", "ωB97X-D3(BJ) relaxations and vibrations, and single points in four functionals, in PySCF (5 atoms): 186 s on 8 vCPUs (AMD EPYC).", "ωB97X-D3(BJ) relaxations and vibrations, and single points in four functionals, in PySCF, 2 runs (4 to 5 atoms): 17 to 38 s each on 4 vCPUs (AMD EPYC).", "ωB97X-D3(BJ) relaxations and vibrations, and single points in four functionals, in PySCF (4 atoms): 336 s on 16 vCPUs (AMD EPYC).", "search for a reaction's path, with the learned potential OrbMol-v2, 2 runs (9 atoms): 151 to 320 s each on 16 vCPUs (AMD EPYC).", "ωB97X-D3(BJ) saddle search and vibrations, and single points in four functionals, in PySCF (9 atoms): 2,313 s on 8 vCPUs (AMD EPYC).", "ωB97X-D3(BJ) relaxation of a complex, its vibrations, and single points in four functionals, in PySCF, 2 runs (9 atoms): 928 to 1,085 s each on 8 vCPUs (AMD EPYC).", "CCSD(T) in a triple-zeta basis, and MP2 in that and a quadruple-zeta one, in PySCF (9 atoms): 13,598 s on 16 vCPUs (AMD EPYC).", "CCSD(T) in a triple-zeta basis, and MP2 in that and a quadruple-zeta one, in PySCF, 2 runs (4 to 5 atoms): 423 to 815 s each on 8 vCPUs (AMD EPYC).", "CCSD(T) in a triple-zeta basis, and MP2 in that and a quadruple-zeta one, in PySCF, 2 runs (4 to 5 atoms): 11 to 18 s each on 4 vCPUs (AMD EPYC)."]}